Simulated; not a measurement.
{"property": "local vibrational modes of a defect", "host": "β-Si₃N₄", "formula": "Si3N4", "defect": "an interstitial Si", "symbol": "Si_i", "charge": "-2", "space_group_of_the_host": "P6_3/m", "series": ["Local modes of an interstitial atom in β-Si₃N₄", "Local modes of Si_i in β-Si₃N₄, by charge", "Local modes of Si_i(-2) across hosts"], "method": "Every value is calculated by DFT, and not measured, in the plane-wave PAW program VASP 6.6.1, and is in the meta-GGA r²SCAN unless it's under another method's name. The cell has 84 sites, on the lattice of r²SCAN in our DFT code, with one mean-value k-point, a cutoff of 500 eV and the PAW files N_GW_new and Si. Its charge has a uniform background, and its forces no correction for that. Each run began with a rough one in PBEsol, from neutral atoms, whose mismatch in charge can set off a BRMIX warning there. The form and spin that it starts from were the lowest at this charge in HSE06, in a search of many sites, shapes and spins in our DFT code, in which this charge is stable for some Fermi levels. That leaves out states whose carrier spreads into the host's bands. Such a search misses a lower form in about 4% of cases. r²SCAN relaxed that start, and moved the light atom (Si#1) by ±0.02 Å along three axes. The other force constants began as the perfect supercell's in r²SCAN, with guessed springs for new bonds. Those that a local mode needs were then calculated, by further moves along it, until at least 95% of it lay along calculated moves. That analysis is by our own code. To compare methods, the screened hybrid HSE06 and the GGAs PBEsol and RPBE were each set to relax the defect in that cell, and to move one light atom there along its stiffest axis. All keep that one lattice. Each method's own would change its values. There is no dispersion term, spin–orbit coupling, temperature or zero-point expansion of the lattice.", "lab_check": "For modes of heavier atoms, r²SCAN passed a check against 45 measured lines in semiconductors, with none in an oxide. It found no mode for one. Its harmonic values of the rest were 2.0% off on average and 9% at worst, and its changes between defects in one host were 8% off, with the right sign in 269 of the 270 that were over 3%. HSE06 was about 2% off, and PBEsol and RPBE 3 to 4% too low. Over both H and heavier atoms, 45 isotope shifts were 4.6% off. Most of the measured lines were read in abstracts, reviews and tables, and no mode in a gap of the host's bands was among them.", "known_error": "In 95 defects in oxides, nitrides and other crystals with wide gaps, a cell of about twice this size changed local modes by 0.5% on average and 2.6% at most, but for one that relaxed otherwise. A 2×2×2 k-mesh changed those of about 120 defects by 0.2% on average and 3% at most. Harder PAW files at 950 eV changed 115 defects' modes by 0.5% on average and 7% at most. Moving every atom changed three defects' by at most 0.2%. A mode near a band's edge can count as local in one cell and not in another, and one can be missed if it's weakly localised, above all in a gap, or if it lies mostly on a displaced neighbour. Under 1,000 cm⁻¹ HSE06's values, which come from its forces, are now and then rough. ", "definitions": "A local mode here lies outside the perfect crystal's phonon bands (over 1% above their top, or in a gap and 2.5% clear of them), and has at least 30% of its kinetic energy on the light atoms and their neighbours. The defect's other atoms may have modes of their own, which are given apart, and only where they were calculated and lie over 2% above the bands. The point group is that of the atoms within about 3 Å of the defect, to 0.05 Å. Modes that it makes degenerate are given as one, at their mean, since the cell's shape and its k-points can split them, and can lower the point group too. Wavenumbers are harmonic unless they're called anharmonic, and are for each element's commonest isotope. Whether a mode shows in infrared absorption or Raman scattering isn't calculated. A light atom's force constants and own wavenumbers are with every other atom held, along its three principal axes, and aren't lines of a spectrum. Its quartiles are those of the wavenumbers among which its kinetic energy along that axis is shared once all atoms move. Inside the host's bands these are rough, since they rest mostly on the perfect crystal's force constants, and are no sharp lines. A small v is a vacancy.", "structure_in_r²SCAN": {"shape": "One Si lies between the sites, with 2 N at 2.20 to 2.56 Å and 4 Si at 2.37 to 2.60 Å.", "point_group": "Cs", "atoms_Å": {"Si#1": "0.000 0.000 0.000", "N#2": "1.286 -1.790 0.020", "Si#3": "0.087 -1.919 -1.389", "Si#4": "0.058 -1.913 1.404", "Si#5": "-2.121 -1.097 0.015", "N#6": "-2.455 0.713 0.019", "Si#7": "2.531 -0.602 0.009"}, "largest_force_left_eV/Å": 0.01}, "electrons_in_r²SCAN": {"net_spin_μB": 0, "least_gap_within_one_spin_at_the_k_point_eV": 2.55, "energies_of_other_net_spins_above_it_unrelaxed_eV": {"2 μB": 1.98}}, "top_of_the_host's_phonon_bands_in_r²SCAN": "1121 cm⁻¹, from the force constants of a perfect cell of 168 sites. Those lack the long-range field of the longest longitudinal optical waves, which may lie higher, or in a gap. Without that field a gap among the optical bands can also close, and a mode in it then isn't listed.", "local_modes": "In r²SCAN none was found about Si#1, whose motion is shared among the host's own modes, or only weakly localised.", "light_atoms_in_r²SCAN": [{"atom": "Si#1", "neighbours_Å": {"N#2": 2.204, "Si#3": 2.37, "Si#4": 2.374, "Si#5": 2.388, "N#6": 2.557, "Si#7": 2.601}, "principal_axes": [{"axis": "-0.66 -0.75 0.00", "force_constant_eV/Å²": 18.5, "own_wavenumber_cm⁻¹": 424, "quartiles_cm⁻¹": [340, 420, 460]}, {"axis": "-0.75 0.66 -0.07", "force_constant_eV/Å²": 9.11, "own_wavenumber_cm⁻¹": 298, "quartiles_cm⁻¹": [200, 240, 280]}, {"axis": "-0.06 0.05 1.00", "force_constant_eV/Å²": 7.2, "own_wavenumber_cm⁻¹": 265, "quartiles_cm⁻¹": [190, 190, 280]}]}], "own_wavenumber_of_Si#1_along_its_stiffest_axis": {"by_method_cm⁻¹": {"r²SCAN": 424, "HSE06": 424, "PBEsol": 403, "RPBE": 410}, "methods'_range_as_%_of_their_mean": 5.0}, "bonds_by_method_Å": {"Si#1–N#2": {"r²SCAN": 2.204, "HSE06": 2.207, "PBEsol": 2.268, "RPBE": 2.279}}, "host_crystal": {"primitive_cell_Å": ["0.0000 0.0000 -2.9061", "3.8027 -6.5865 0.0000", "-7.6055 0.0000 0.0000"], "supercell_matrices": {"84 sites": [[2, 1, 0], [2, -1, -1], [-2, 0, -1]]}}, "run_times": ["r²SCAN relaxation, force constants and local modes, in VASP, in the small cell (85 atoms): 975 s on 16 vCPUs (AMD EPYC).", "HSE06 relaxation and displacements, in VASP, in the small cell (85 atoms): 936 s on 16 vCPUs (AMD EPYC).", "PBEsol relaxation and displacements, in VASP, in the small cell (85 atoms): 161 s on 16 vCPUs (AMD EPYC).", "RPBE relaxation and displacements, in VASP, in the small cell (85 atoms): 198 s on 16 vCPUs (AMD EPYC).", "r²SCAN single point at another spin, in VASP, in the small cell (85 atoms): 120 s on 16 vCPUs (Intel Xeon)."]}